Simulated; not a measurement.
{"material": "amorphous Si₄₉Mg₄₃Ti₈ oxynitride with 23% N", "family": "silicate, aluminate and oxynitride glasses", "design": {"Al": 0, "Mg": 43, "Sr": 0, "La": 0, "Y": 0, "Sc": 0, "Ta": 0, "Ti": 8, "nitrogen": 23}, "nominal_atomic_percent": {"Si": 20.35, "Mg": 17.86, "Ti": 3.32, "O": 45.02, "N": 13.45}, "method": "One small cell of this glass, which a learned potential quenched from the melt. r²SCAN in the DFT code relaxed the atoms without spin, in a cell whose volume the potential had set, and HSE06 was run on the result. A gap lies between a cell's highest filled and lowest empty levels at Γ, so tail and defect states count. The formation energy is from the elements' crystals and O₂ and N₂ molecules, with no correction. The quench is many orders of magnitude faster than any real melt's, and the glass has no hydrogen or pores, so a deposited film may be denser or lighter. This composition may crystallise, unmix or lose nitrogen when it is really melted.", "check_against_measurements": "None of these values has been checked against measurements.", "atoms_in_the_cell": {"Mg": 14, "N": 10, "O": 35, "Si": 16, "Ti": 2}, "shows_crystalline_order": false, "formation_energy_ev_per_atom": -2.494, "r2scan_gap_ev": 3.148, "hse06_gap_ev": 4.103, "relaxation": {"converged": true, "steps": 7, "energy_change_ev": -0.119, "largest_force_left_ev_per_angstrom": 0.027}, "structure_from_the_learned_potential": {"cubic_cell_side_angstrom": 9.795, "positions_angstrom": {"Mg": [[8.063, 0.708, 7.975], [4.567, 4.095, 3.609], [1.552, 0.278, 8.559], [4.677, 1.28, 7.675], [8.639, 4.496, 9.57], [7.371, 7.98, 2.711], [1.497, 8.482, 3.215], [5.583, 4.505, 8.554], [4.515, 7.272, 3.587], [1.195, 4.485, 4.295], [4.139, 7.769, 8.297], [4.508, 0.519, 4.203], [1.298, 5.896, 8.383], [2.618, 5.772, 1.39]], "N": [[6.627, 4.609, 0.571], [2.173, 4.174, 6.071], [1.808, 2.311, 8.343], [2.72, 6.804, 6.981], [9.787, 4.391, 7.781], [8.701, 3.274, 1.583], [7.216, 5.331, 7.479], [9.527, 8.092, 2.014], [5.64, 7.707, 6.791], [8.703, 4.308, 5.144]], "O": [[9.794, 0.81, 1.999], [3.318, 8.717, 4.503], [3.666, 5.657, 4.51], [0.808, 8.655, 7.403], [9.372, 0.032, 9.352], [5.424, 0.805, 5.916], [0.706, 8.523, 4.969], [4.87, 9.645, 1.364], [6.087, 8.813, 4.006], [4.382, 2.96, 8.688], [6.568, 5.999, 4.882], [3.076, 7.669, 2.075], [3.296, 9.639, 7.256], [8.606, 1.91, 3.999], [7.72, 2.119, 6.671], [2.836, 8.915, 9.597], [8.343, 5.993, 2.947], [4.287, 4.978, 1.921], [6.239, 0.655, 8.937], [5.903, 6.911, 2.129], [3.781, 2.262, 3.537], [4.846, 6.357, 9.479], [6.616, 3.949, 3.281], [6.223, 2.009, 1.548], [2.466, 4.755, 9.489], [0.429, 2.235, 6.029], [1.144, 5.786, 2.777], [0.011, 5.959, 0.403], [1.22, 2.722, 3.094], [7.442, 9.49, 1.318], [8.207, 9.124, 6.427], [2.522, 0.331, 2.304], [2.871, 2.521, 1.019], [9.244, 6.654, 6.288], [4.799, 5.083, 6.714]], "Si": [[9.564, 8.235, 6.258], [3.273, 5.433, 6.109], [9.451, 2.237, 2.627], [9.66, 6.415, 1.955], [9.117, 9.448, 1.099], [2.876, 3.178, 9.307], [5.466, 5.774, 1.078], [6.181, 0.599, 0.75], [7.038, 3.426, 1.689], [3.356, 9.063, 1.289], [7.598, 5.044, 4.052], [2.595, 1.99, 2.485], [8.701, 5.155, 6.744], [8.708, 2.547, 5.508], [6.106, 6.122, 6.504], [1.166, 3.269, 7.116]], "Ti": [[2.464, 8.479, 6.15], [6.369, 9.067, 5.804]]}}, "structure_relaxed_by_dft": {"cubic_cell_side_angstrom": 9.795, "positions_angstrom": {"Mg": [[8.017, 0.699, 7.98], [4.565, 4.115, 3.603], [1.528, 0.277, 8.563], [4.612, 1.292, 7.697], [8.665, 4.52, 9.567], [7.336, 7.981, 2.701], [1.512, 8.478, 3.267], [5.602, 4.528, 8.543], [4.52, 7.318, 3.61], [1.132, 4.458, 4.306], [4.146, 7.771, 8.28], [4.474, 0.517, 4.246], [1.31, 5.911, 8.382], [2.606, 5.748, 1.4]], "N": [[6.641, 4.629, 0.573], [2.207, 4.174, 6.028], [1.87, 2.292, 8.303], [2.73, 6.793, 6.97], [0.026, 4.38, 7.762], [8.708, 3.284, 1.602], [7.241, 5.327, 7.466], [9.522, 8.101, 2.019], [5.633, 7.703, 6.756], [8.729, 4.294, 5.13]], "O": [[0.008, 0.813, 1.963], [3.282, 8.726, 4.533], [3.715, 5.697, 4.492], [0.802, 8.637, 7.42], [9.336, 0.061, 9.344], [5.392, 0.771, 5.966], [0.689, 8.538, 4.987], [4.858, 9.63, 1.361], [6.058, 8.812, 4.015], [4.415, 2.985, 8.712], [6.591, 5.993, 4.868], [3.082, 7.662, 2.091], [3.288, 9.601, 7.294], [8.625, 1.884, 4.006], [7.743, 2.109, 6.666], [2.782, 8.928, 9.635], [8.335, 6.007, 2.938], [4.278, 4.944, 1.891], [6.213, 0.651, 8.944], [5.875, 6.907, 2.136], [3.796, 2.264, 3.533], [4.839, 6.367, 9.484], [6.609, 3.954, 3.273], [6.212, 2.026, 1.526], [2.471, 4.754, 9.48], [0.458, 2.236, 6.007], [1.132, 5.802, 2.808], [0.035, 5.965, 0.418], [1.227, 2.705, 3.081], [7.43, 9.498, 1.327], [8.197, 9.126, 6.425], [2.522, 0.327, 2.33], [2.876, 2.513, 1.008], [9.257, 6.65, 6.268], [4.815, 5.085, 6.703]], "Si": [[9.549, 8.239, 6.269], [3.294, 5.442, 6.073], [9.453, 2.22, 2.624], [9.664, 6.42, 1.961], [9.098, 9.447, 1.085], [2.896, 3.187, 9.295], [5.451, 5.771, 1.073], [6.162, 0.603, 0.759], [7.041, 3.436, 1.681], [3.34, 9.055, 1.306], [7.614, 5.031, 4.039], [2.61, 1.986, 2.471], [8.728, 5.152, 6.737], [8.731, 2.533, 5.51], [6.127, 6.116, 6.488], [1.212, 3.26, 7.086]], "Ti": [[2.44, 8.478, 6.187], [6.366, 9.069, 5.801]]}}, "run_times": ["a learned potential's quench at 7 K/ps in LAMMPS, 4 melts to a run, 4 runs (400 to 402 atoms): 3,833 to 3,956 s each on 4 vCPUs (AMD EPYC).", "a learned potential's quench of 6 small cells in LAMMPS (77 atoms): 234 s on 4 vCPUs (AMD EPYC).", "r²SCAN relaxation, 6 runs (77 to 82 atoms): 15 to 92 s each on 16 vCPUs (AMD EPYC, Intel Xeon).", "r²SCAN single point, 6 runs (77 to 82 atoms): 7 to 18 s each on 16 vCPUs (Intel Xeon).", "HSE06 single point, 6 runs (77 to 82 atoms): 21 to 30 s each on 16 vCPUs (Intel Xeon)."]}